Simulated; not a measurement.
{"formula": "ZnMnIn4Se8", "space_group": "P-4", "property": "effective masses", "method": {"name": "r²SCAN+rVV10 without spin–orbit coupling or phonons, as the bare bands' conductivity masses, averaged over each edge's carriers at 300 K", "program": "The DFT code and BoltzTraP2 26.3.1", "known_error": "We have no test on magnets, whose masses depend strongly on the functional."}, "notes": ["A carrier's mass is the harmonic mean over directions.", "The distance to the next band is the least at one k-point, among the states within 0.1 eV of the edge.", "The masses are averaged over magnetic domains.", "Spin–orbit coupling on its heavy atoms can change the masses markedly.", "The moments are held in their order, which a real crystal may have lost at 300 K. Another order, even of nearly the same energy, can halve or double a heavy mass.", "The remaining notes are on the crystal's structure and ground state.", "Without a U, the gap in r²SCAN+rVV10 of a compound with moments on an open d shell can be several times too narrow.", "r²SCAN+rVV10 can choose the wrong magnetic order, or give one to a crystal that really has none."], "structure": {"cell": {"a": 5.743, "c": 11.553}, "sites": [["Zn", "1a", 0, 0, 0], ["Mn", "1d", 0.5, 0.5, 0.5], ["In", "1b", 0, 0, 0.5], ["In", "1c", 0.5, 0.5, 0], ["In", "2g", 0, 0.5, 0.2475], ["Se", "4h", 0.2168, 0.2632, 0.8697], ["Se", "4h", 0.2327, 0.7219, 0.6345]], "relaxed_in": "r²SCAN+rVV10", "starting_structure": "a guess, made by putting other elements into a structure that a learned potential had relaxed, and scaling its cell"}, "values": {"electron_mass_mₑ": 0.18, "electron_masses_by_direction_mₑ": {"in the ab plane": 0.17, "along c": 0.2}, "electron_density_of_states_mass_mₑ": 0.17, "effective_density_of_conduction_states_at_300_K_per_cm3": 1.8e+18, "distance_to_the_next_conduction_band_of_its_spin_eV": 0.76, "hole_mass_mₑ": 1.5, "hole_masses_by_direction_mₑ": {"in the ab plane": 1.5, "along c": 1.6}, "hole_density_of_states_mass_mₑ": 2.1, "effective_density_of_valence_states_at_300_K_per_cm3": 7.6e+19, "distance_to_the_next_valence_band_of_its_spin_eV": 0.01}, "ground_state": {"method": "r²SCAN+rVV10", "program": "dft", "energy_above_hull_meV_per_atom": 2, "magnetic_order": "antiferromagnetic"}, "notes_on_the_results": {"notes": ["The magnetic cell is twice as large as the crystal's primitive cell. That folds the bands, so the next band can be the same one, brought from another wavevector."]}, "run_times": {"this_property": ["r²SCAN+rVV10 single point with band energies, 6 runs (28 atoms, 64 k-points, spin-polarised): from 71 s (bands at 29 k-points) to 8.4 min (bands at 320 k-points) on 16 vCPUs (AMD EPYC), summing to 34 min.", "BoltzTraP2, band interpolation and Boltzmann transport (28 atoms, 12 bands, 661 irreducible k-points): 11 s on 4 vCPUs (Intel Xeon).", "Together these used 9.0 vCPU-hours."]}}